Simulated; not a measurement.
{"film": "amorphous In–Ga–Zn oxide (In:Ga:Zn = 10:1:1)", "defect": "an added O₂ molecule", "method": "Plane-wave PAW DFT in our DFT code, at the one k-point (¼, ¼, ¼) and at the film's own fixed lattice. r²SCAN found the structures, with the middle of a smooth cutoff at 330 eV in the searches and then at 540 eV. HSE06, DD-PBE0 and HISS are single points at those structures, at 510 eV. DD-PBE0 has 1/ε∞ = 0.25 of exact exchange, by the film's calculated ε∞, and HISS is a double range-separated hybrid. An even number of electrons was relaxed without spin, and then tested for a lower magnetic state in r²SCAN, but not in the hybrids. \"HSE06, relaxed\" is no single point, but has each structure converged again in HSE06. At each charge DFT relaxed starting structures about the site. Where a first round of those gave a form of the wanted sort, with an even number of electrons, a learned potential proposed more. The lowest form of that sort was taken, which needn't be the lowest in the cell. Where hops were searched, it then settled, step by step, into any lower minimum that it reaches with its charge kept, either over less than 0.2 eV or, if that minimum is no hop away, by a way no higher than its lowest hop. The film wasn't annealed about it. The two added O stay bonded: as a molecule at 0, a superoxide at −1 and a peroxide at −2. Unlike other even forms, the molecule was relaxed with spin, as a triplet, and has to keep at least 1.4 of its spin of 2 on its own atoms. Two separate added O may lie lower, and so may the charge −4, as two oxide ions. The first starts lay within about 3.5 Å of the chosen O, and were followed wherever they relaxed to. No dispersion correction was added, which would lower a molecule's energy in the film. Its turning and rattling are treated as harmonic vibrations, which is crude in a wide void. A hop moves the defect by over 1.5 Å, or changes which anions are bonded to each other. It keeps its charge all the way, and in r²SCAN has a barrier back of at least 0.15 eV. Ways on which the charge leaves for a band weren't aimed at, and don't count. A hop may only cross the void that it's in, and leaving that can take several times as much, so the lowest doesn't show how mobile it is. It starts beside its cell's widest void, so the barriers to leaving that are probably higher than those between narrower places. Only the triplet's moves to other voids were aimed at, and at most sites only to those in which the molecule has at least 1.6 of its spin. That shuts out narrow voids, and any where it shares its spin with the film's O. A way counts if it keeps 1.4 at every minimum, though it may have less at a saddle. Splitting, or bonding to the film's O as a singlet, may be easier. A hop's barrier is r²SCAN's highest saddle over the start, with no zero-point energy or correction for images. Where it has several, those within 0.1 eV of that one were tested too, and some lower ones, as where its prefactor is large. Its rate adds the waiting time over any of them that lengthens the wait by a quarter or more in some method. An untested one may still be the slowest. A rate is along that one way, and counts no time in any minimum but the start. A hop's end may fall further. A single hop may be undone, so these aren't the activation energies of diffusion. Rates are from harmonic transition-state theory with quantum modes and no thermal expansion, times Skodje and Truhlar's tunnelling factor for a parabolic barrier. A prefactor is one saddle's rate divided by exp(−barrier/kT), so it includes the zero-point energy, which the barrier leaves out. Every method's rate has r²SCAN's prefactor, in which any other mode within 15 cm⁻¹ of zero counts as 15. A hop is a site's lowest of its sort in r²SCAN, even where the defect would sooner ionise. A site has no value where none of that sort was converged, and may have none where its search suggests a lower one, so those that have one needn't be typical. Nor has it one in a method in which the hop is shallow, with a filled level at its start or a counted saddle over the conduction edge or within 0.3 eV of it. Of a site's hops that end with the same sort of bonds among anions, only the lowest counts, and none does where a lower way was left unjoined. Two sites that lead to one form and hop count once. Each quantity is over the sites that have it in all the methods shown, if there are at least four, and a method that lacks over a fifth of its sites isn't shown. Any groups are by the metals about the defect's anion at the start.", "film's_making": "The film is modelled by 7 cubic, periodic and stoichiometric cells of 177 atoms, with no surface and no hydrogen of their own. A learned potential cooled each from a melt, at 30 K/ps from 1,900 to 700 K, at no pressure. Most compositions were cooled more slowly, but those like this one then tend to crystallise. 1 more of this film's cells was dropped for beginning to crystallise. r²SCAN relaxed the cells to zero pressure, though a cube keeps a shear stress of about 1 GPa, and aged them: it put a vacancy (neutral, and +2) or a proton at each O, or a hydride beside each metal atom, relaxed, undid that and relaxed again, and kept any form that was over 0.04 eV lower with no O–O or metal–metal bond. A wider search can still find lower ones. A sputtered or ALD film isn't made so, and its structure may differ.", "known_errors": {"hops": "At 14 sites of seven such defects in two compositions, r²SCAN's search was repeated with about twice the starts and paths. Two, of F and Cl in an O's place, found lower starts and hadn't ended. Of the others' 14 lowest barriers, eight stayed within 0.05 eV, and six fell, by 3 to 23%, so a lower hop is often missed. Converged again in cells four times as large, in r²SCAN at the lower cutoff, 13 barriers moved by 0.06 eV (root mean square; 4% of their mean), and one of them by about 20%. Another, which moves 26 atoms, didn't converge there. At the same structures, 94 r²SCAN barriers, none of them O₂'s, differed in VASP by 0.05 eV (root mean square; 4% of their mean), and the oxide ion's by 9%. Against the RPA at the same structures, 131 barriers of F, Cl, N₂ and the oxide ion differed by 8% in r²SCAN, 4% in HSE06, 5% in DD-PBE0 and 14% in HISS (root mean squares, over their mean of 1.3 eV). These defects' prefactors weren't tested, and nor was the harmonic approximation."}, "lab_check": {"hops": "We know of no measured barrier or rate that is surely this defect's, so these values are unchecked."}, "density_g/cm³": 6.57, "sites": "7 in 7 cells, each an O that was chosen beside its cell's widest void", "of_which_are_in_a_lower_form_of_their_cell,_to_which_the_defect_led,_and_needn't_be_typical": 1, "sites_at_which_a_hop_was_found,_by_charge": {"0": 1}}